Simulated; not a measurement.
{"property": "binding of a point defect to a dislocation", "host": "Pt", "host_structure": "fcc", "dislocation": "1/2⟨110⟩ edge dislocation", "burgers_vector": "1/2⟨110⟩, 2.77 Å long", "line": "⟨112⟩", "glide_plane": "{111}", "defect": "In in place of Pt", "series": ["Substitutes for Pt, and its vacancy, at the 1/2⟨110⟩ edge dislocation in Pt, by defect", "In in place of Pt at the dislocations of Pt, by dislocation", "Substitutional In at the 1/2⟨110⟩ edge dislocation in fcc elements, by host"], "definition": "The defect's energy in the perfect crystal less that at its best place found at the core, each over the same cell without it, so that a positive value means attraction. The defect is defined by the atoms added and removed, and may take any shape.", "cell": "A periodic cell of 744 atoms, 9.6 Å long along the line, has two straight dislocations of opposite sign. Each lies 25 Å from the nearest other, and the cell was strained to cancel its mean normal stresses across the line, which leaves shear stresses of up to 0.5 GPa. Like dislocations repeat every 43 Å on a glide plane, which makes a split or spread core narrower than a lone one. One dislocation takes the defect.", "method": "Plane-wave PAW DFT in our DFT code, at 0 K, with no vibrations or spin–orbit coupling. Every run has a cutoff of 330 eV (the middle of its fade, and below the program's default for many elements), with our DFT code's larger frozen core for Pt, and Gaussian smearing of 0.25 eV. PBEsol relaxed the structures, at its own lattice. The values in r²SCAN and RPBE are single points on those, scaled to each one's own volume. Each supercell's energy follows our DFT code's search for lower electronic states, magnetic ones included. The reference is a perfect supercell of 288 atoms with the same length along the line. Forces are under 0.02 eV/Å, with the atoms over 11 Å across the line from the defect held, on a 1×1×2 k-mesh that is shifted by a quarter step. Half-shifted meshes of 2×2×7 and 3×3×7 in the two cells, run from the same moments with no new search, change PBEsol's binding by -0.02 eV, which is added to each method's value. They also decide between places within 0.08 eV.", "search": "At the core the learned potential PET-MAD made 47 relaxations, from unlike sites and from random leaps. DFT relaxed 6 structures: the lowest of those and some sites picked for their strain or bonding. The perfect crystal was searched likewise, with 1 in DFT.", "known_errors": "This kind of calculation narrowly missed its check against measurements. r²SCAN gave 9 of 13 bindings within a factor of 1.5 (median error 18%), while H in Al, N in Fe, O in Ta and Ag in Al were 36 to 70% too weak. Differences between like cases had 13 of 16 signs right, but a median error of 53%, where 50% was allowed. That covers only the hosts Al, Fe, Ni, Cu, Ag, Ta and W. In a test with embedded-atom potentials, this cell bound a vacancy 16% more strongly in Al and 26% more strongly in Cu than a cell over twice as wide. In 5 DFT repeats, a line at least half as long again changed the binding by 0.015 eV (3%) on average. In 11 random cases, a search twice as wide and from another seed changed none by over 0.03 eV (3%). On nine bindings in Al, Cu, Mo and W, eight of them in smaller cells, r²SCAN in VASP differed by 0.012 eV (2%) on average, and by at most 0.035 eV (9%). On 27 in Al, Nb and Ta it differed by 0.029 eV (4%) on average, and most for Fe, whose moments differed too: by 0.12 eV (14%) in Ta, and by 0.23 eV in Nb, where our DFT code found no binding. In 58 tests of r²SCAN, PBEsol and RPBE on small cells, these settings gave forces within 0.5% of those at 600 eV with the default cores.", "binding_energy_eV": {"PBEsol": 0.5, "r²SCAN": 0.46, "RPBE": 0.46}, "agreement": "All find attraction. They span 0.04 eV, or 8% of their mean size.", "by_place": {"about": "PBEsol's binding at each unlike place that it relaxed, on the relaxations' mesh, plus the finer meshes' change of the best place's binding. So the other rows can be 0.1 eV off.", "columns": ["x from the core's middle (Å)", "y", "the clean site's volume (% over the crystal's)", "nearest atoms", "binding (eV)"], "rows": [[-0.5, 1.3, 8.3, "12 Pt at 2.66–3.22 Å", 0.5], [1.0, 1.3, 8.3, "12 Pt at 2.66–3.22 Å", 0.49], [-2.0, 1.3, 8.2, "12 Pt at 2.67–3.22 Å", 0.46], [7.8, -12.2, -0.1, "12 Pt at 2.78–2.81 Å", -0.01, "between the dislocations"], [-3.1, -0.9, -1.6, "11 Pt at 2.64–2.91 Å", -0.25], [3.5, -0.9, -1.5, "11 Pt at 2.64–2.89 Å", -0.27]]}, "structures_in_PBEsol": {"about": "Of the main states. Atoms are given in Å from the guest, with z along the line, and at the core y normal to {111}. The crystal's nearest neighbours are 2.77 Å apart. A Löwdin charge depends on its basis, and suits only a comparison of the two places.", "clean_core": {"atoms_unlike_the_crystal's_by_common_neighbour_analysis_in_4.80_ang_of_line": {"hcp": 6, "other": 8}}, "at_the_core": {"ang_from_the_core's_middle": 1.4, "side": "away from the extra half-plane (stretched)", "clean_site's_Voronoi_volume_percent_over_the_crystal's": 8.3, "nearest_atoms": "12 Pt at 2.66–3.22 Å", "ang_off_its_site": 0.03, "host_atoms_that_moved_over_0.3_bonds": 0, "Lowdin_charge_e": -0.63, "moment_added_to_the_cell_muB": 0.0, "atoms": ["In 0.00 0.00 0.00", "Pt 0.06 -2.27 -1.38", "Pt 1.55 2.14 0.62", "Pt -1.54 2.17 0.59", "Pt 0.00 2.10 -1.82", "Pt -1.25 -2.30 1.08", "Pt 1.36 -2.29 1.06", "Pt -1.70 0.03 2.32", "Pt 1.64 0.01 2.40", "Pt 1.63 0.00 -2.49", "Pt -1.68 0.03 -2.55", "Pt 3.19 0.04 -0.15", "Pt -3.21 0.08 -0.21", "Pt -2.55 -2.27 -1.29", "Pt -0.01 2.11 3.00", "Pt 2.66 -2.30 -1.31", "Pt 0.06 -2.27 3.43"]}, "in_the_perfect_crystal": {"nearest_atoms": "12 Pt at 2.78–2.79 Å", "ang_off_its_site": 0.0, "host_atoms_that_moved_over_0.3_bonds": 0, "Lowdin_charge_e": -0.67, "moment_added_to_the_cell_muB": 0.0, "atoms": ["In 0.00 0.00 0.00", "Pt -1.39 0.00 2.41", "Pt 1.39 0.00 -2.41", "Pt -1.40 0.00 -2.41", "Pt 1.40 0.00 2.41", "Pt 2.79 0.00 0.00", "Pt -2.79 0.00 0.00", "Pt -1.39 2.28 0.80", "Pt 1.39 -2.28 -0.80", "Pt -1.39 -2.28 -0.80", "Pt 1.39 2.28 0.80", "Pt 0.00 2.28 -1.61", "Pt 0.00 -2.28 1.61", "Pt 0.00 2.26 3.20", "Pt 0.00 -2.26 -3.20", "Pt -2.77 2.26 -1.60", "Pt 2.77 -2.26 1.60", "Pt 2.77 2.26 -1.60", "Pt -2.77 -2.26 1.60"]}}, "run_times": ["PBEsol relaxation of the host alone in the dipole's cell, with a search for lower electronic states, in our DFT code (744 atoms): 290 s on one H100.", "a search of a defect's sites and shapes, with the learned potential PET-MAD, 2 runs (288 to 744 atoms): 141 to 262 s each on 16 vCPUs (AMD EPYC).", "PBEsol relaxation of the defect in the dipole's cell, with a search for lower electronic states, in our DFT code, 6 runs (744 atoms): 228 to 245 s each on one H100.", "PBEsol single point of the host alone in the dipole's cell, on a finer mesh, in our DFT code (744 atoms): 273 s on one H100.", "PBEsol single point of the defect in the dipole's cell, on a finer mesh, in our DFT code, 3 runs (744 atoms): 265 to 276 s each on one H100.", "r²SCAN single point of the defect in the dipole's cell, with a search for lower electronic states, in our DFT code (744 atoms): 405 s on one H100.", "r²SCAN single point of the host alone in the dipole's cell, with a search for lower electronic states, in our DFT code (744 atoms): 395 s on one H100.", "RPBE single point of the defect in the dipole's cell, with a search for lower electronic states, in our DFT code (744 atoms): 216 s on one H100.", "RPBE single point of the host alone in the dipole's cell, with a search for lower electronic states, in our DFT code (744 atoms): 213 s on one H100.", "PBEsol relaxation of the host alone in the perfect supercell, with a search for lower electronic states, in our DFT code (288 atoms): 32 s on one H100.", "PBEsol relaxation of the defect in the perfect supercell, with a search for lower electronic states, in our DFT code (288 atoms): 35 s on one H100.", "PBEsol single point of the host alone in the perfect supercell, on a finer mesh, in our DFT code (288 atoms): 36 s on one H100.", "PBEsol single point of the defect in the perfect supercell, on a finer mesh, in our DFT code (288 atoms): 31 s on one H100.", "r²SCAN single point of the defect in the perfect supercell, with a search for lower electronic states, in our DFT code (288 atoms): 54 s on one H100.", "r²SCAN single point of the host alone in the perfect supercell, with a search for lower electronic states, in our DFT code (288 atoms): 52 s on one H100.", "RPBE single point of the defect in the perfect supercell, with a search for lower electronic states, in our DFT code (288 atoms): 29 s on one H100.", "RPBE single point of the host alone in the perfect supercell, with a search for lower electronic states, in our DFT code (288 atoms): 32 s on one H100."]}